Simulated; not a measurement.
{"formula": "Rh2TaSi", "space_group": "I4/mmm", "property": "orbital make-up of the electronic states", "method": {"name": "r²SCAN, with Löwdin's projections of the states", "program": "our DFT code", "known_error": "In our tests on 61 crystals, our DFT code and VASP agreed within 0.05 eV on a centre and 1 point on a share nine times in ten, but another choice of orbitals often changes a share by 10 to 60% of itself, and typically moves a centre by 0.1 eV, or by 0.3 for an early metal's d and 0.7 for a metal's p."}, "notes": ["Our DFT code projects the states on free atoms' orbitals, made orthogonal by Löwdin's method, and our own script averages over energy, so counts and shares are approximate.", "A shell's centre is the mean energy of the middle 80% of its filled states, over all its element's atoms, and its marks are the means around their 10% and 90% points. Its count includes its share of the bonds, so a formally empty shell has one too.", "Energies are from the Fermi level, and states are counted down to −12 eV, or −17 for Ta 5d and Si 3p. A shell may have gaps between its marks, so its centre is a mean and needn't be a level. Weight in a distant band can pull a mark far out, and the centre too.", "Densities of states are of both spins, and are converged to about 5%, except beside narrow peaks and in dips. Those at the Fermi level are averaged over about 0.1 eV, so beside a steep edge they take in its tail.", "The rest of the states lies in shells that aren't named, such as most elements' outer s, or in no orbital, as between the atoms. Most metals' empty p shells aren't projected on, so their neighbours' counts and shares take in part of that weight.", "These states are calculated without spin–orbit coupling, which would split Ta 5d."], "values": {"filled_shells": {"Rh 4d": {"electrons_per_atom": 8.3, "centre_eV": -3.46, "lower_mark_eV": -5.8, "upper_mark_eV": -1.4}, "Ta 5d": {"electrons_per_atom": 3.9, "centre_eV": -3.69, "lower_mark_eV": -6.9, "upper_mark_eV": -0.8}, "Si 3p": {"electrons_per_atom": 2.9, "centre_eV": -4.64, "lower_mark_eV": -6.9, "upper_mark_eV": -1.3}}, "states_at_the_fermi_level_per_eV_per_atom": 0.57, "mean_states_per_eV_per_atom_in_ranges_from_the_fermi_level": {"−1.5 to 0 eV": 0.46, "−0.3 to 0 eV": 0.67, "0 to 0.3 eV": 0.46, "0 to 1.5 eV": 0.67}, "shares_at_the_fermi_level_percent": {"Rh 4d": 50, "Ta 5d": 33, "Si 3p": 12, "the rest": 5}, "states_at_the_fermi_level_per_eV_per_atom_of_its_element": {"Rh 4d": 0.57, "Ta 5d": 0.76, "Si 3p": 0.27}}, "structure": {"cell": {"a": 3.881, "c": 7.579}, "sites": [["Rh", "4d", 0, 0.5, 0.25], ["Ta", "2a", 0, 0, 0], ["Si", "2b", 0, 0, 0.5]], "relaxed_in": "r²SCAN", "starting_structure": "a guess, made by putting other elements into a known structure and scaling its cell"}, "ground_state": {"method": "r²SCAN", "program": "our DFT code", "energy_above_hull_meV_per_atom": 159, "magnetic_order": "none"}, "notes_on_the_results": {"notes": ["Within 1.5 eV of the Fermi level the density of states, per eV and atom and averaged over about 0.1 eV, is highest (1.09) at +1.00 eV. Within 1.5 eV of the Fermi level it is lowest (0.17) at −0.60 eV."]}, "run_times": {"this_property": ["Our DFT code, r²SCAN single point with density of states (4 atoms, 10×10×10 k-mesh, 19×19×19 k-mesh for the density of states): 21 s on 4 vCPUs (AMD EPYC)."]}}